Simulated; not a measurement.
{"series": "Pairs of a vacancy of O with a defect on a site of O in bixbyite Sc2O3, at the charge 0", "what_changes": "the partner", "about": "These values are gathered from the members' own records, and the series may have further members that aren't given here. A pair of members is compared in the methods that have both. The methods disagree on it if two put it in opposite orders, each by more than any stated margin, and it's otherwise too close to tell if one is within that margin. Signs are counted likewise. A percentage is null where the mean size is within the margin. Agreement between methods doesn't show that they're right.", "quantities": [{"quantity": "the relaxation volume, in Å³", "methods_and_checks": ["Plane-wave PAW DFT, from supercells' stresses, with each method on its own lattice. Against measurements, and as a share of their mean size, HSE06 missed the volumes of 12 dopants in Si, Ge, GaAs and diamond by 20% on average, the pressure shifts of 16 levels in Si, Ge, GaAs and InP by 19%, and the traceless dipoles of 6 defects in Si and diamond by 26%, with every clear sign right. Most of those levels' shifts are largely the band's own. No other host was checked, and so no oxide or nitride."], "members": [{"member": "F on a site of O", "HSE06": 2.7, "DD-r²SCAN": 2.5, "r²SCAN": 2.6}, {"member": "N on a site of O", "HSE06": 2.7, "DD-r²SCAN": 2.7, "r²SCAN": 2.8}, {"member": "a vacancy of O", "HSE06": 0.0, "DD-r²SCAN": 0.0, "r²SCAN": 0.2}], "agreement": {"margin": 0.7, "all methods": {"on_each_member's_sign": {"agree": 2, "disagree": 0, "too_close_to_tell": 1}, "on_each_pair's_order": {"agree": 2, "disagree": 0, "too_close_to_tell": 1}}, "DD-r²SCAN against HSE06": {"on_each_member's_sign": {"agree": 2, "disagree": 0, "too_close_to_tell": 1}, "on_each_pair's_order": {"agree": 2, "disagree": 0, "too_close_to_tell": 1}, "mean_difference": -0.0667, "mean_absolute_difference_as_percent_of_the_mean_size": 3.7, "mean_absolute_difference_in_changes_between_members_as_percent_of_their_mean_size": 7.4}, "r²SCAN against HSE06": {"on_each_member's_sign": {"agree": 2, "disagree": 0, "too_close_to_tell": 1}, "on_each_pair's_order": {"agree": 2, "disagree": 0, "too_close_to_tell": 1}, "mean_difference": 0.0667, "mean_absolute_difference_as_percent_of_the_mean_size": 7.4, "mean_absolute_difference_in_changes_between_members_as_percent_of_their_mean_size": 11.1}}}]}